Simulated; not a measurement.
{"property": "energy of slip along a plane", "host": "MoSi2", "host_structure": "C11b", "slip": "slip by [1 0 0] on (0 1 1)", "condition": "+2% of biaxial strain", "series": ["The slip by [1 0 0] on (0 1 1) in C11b MoSi2, by biaxial strain"], "definition": "It's the generalised stacking-fault energy: the excess over the perfect crystal, for each unit of area, as the crystal above a plane slips on that below. Its highest value is the unstable fault energy, and isn't a dislocation's Peierls barrier. On the straight path the atoms and the cell relax only along the normal. Its second half mirrors its first. On the free path they also relax sideways, at right angles to the vector. No atom relaxes along the vector, and the plane keeps its smallest cell, so a lower route may exist. Where the plane has unlike gaps between its layers of atoms, the curve is for one of them, which the structure shows. The strain lies in the fault's plane, and the crystal is free along the normal.", "method": "r²SCAN, with plane waves and PAW, in a leaning periodic cell of 21 atoms with no vacuum, and one slip plane in its 21 Å. The learned potential PET-MAD mapped 121 shifts, up to 1.1 Å to either side of the straight path, in the unstrained neutral crystal, in each of 2 gaps between atomic planes, and chose the gap. Its lowest route gave the free path's starts. The plane waves faded out smoothly about a cutoff of 450 eV, with Gaussian smearing of 0.2 eV, and energies are taken to zero width. It was relaxed on 10×7×2 k-points, and its energy is on 17×12×2 (generalised). The DFT code's search for lower electronic states ran on each final structure, and included magnetic ones. PBEsol, RPBE and LDA repeated the highest points as single points on r²SCAN's structures, at 300, 300 and 300 eV. The structures were scaled by 0.998 for PBEsol, 1.010 for RPBE and 0.993 for LDA, which brings the pure host to that functional's own volume. There is no spin–orbit coupling, and no vibration or temperature. Neighbours are listed out to 3.14 Å, or to 1.22 times the nearest one's distance if that is more.", "known_errors": "The energy of slip hasn't been checked against measurements. Cells half as long again moved six curves' tops by 0.3% on average. A search on a wider grid, with about four times the points, found no lower unbroken path for any of 20 curves drawn at random. The effect of strain or of carriers hasn't been checked against measurements.", "geometry_r2SCAN": {"vector_in_the_printed_cells_ang": [-3.266, 0.0, 0.0], "its_length_ang": 3.266, "gap_between_the_atomic_planes_ang": 0.969}, "straight_path": {"highest_energy_mJ_per_m2": {"r2SCAN": 1815, "PBEsol": 1913, "RPBE": 1673, "LDA": 1901}, "agreement": "The methods agree on the sign. They span 240, or 13% of their mean size.", "its_share_of_the_vector": 0.5, "steepest_slope_r2SCAN_GPa": 18.98, "curve_r2SCAN": {"share_of_the_vector": [0.083, 0.167, 0.25, 0.333, 0.417, 0.5], "energy_mJ_per_m2": [256, 756, 1203, 1557, 1761, 1815], "restoring_stress_GPa": [16.57, 18.28, 14.43, 10.34, 4.28, 0.0], "expansion_along_the_normal_ang": [0.03, 0.1, 0.17, 0.23, 0.28, 0.3], "shortest_distance_across_the_plane_ang": ["Si–Mo 2.51", "Si–Mo 2.48", "Mo–Si 2.50", "Si–Si 2.50", "Si–Si 2.50", "Si–Si 2.50"]}, "at_the_highest_point_r2SCAN": {"on_the_coarser_mesh_mJ_per_m2": 1817, "nearest_inequivalent_atoms": [{"element": "Mo", "height_ang": -4.57, "neighbours_ang": "2 Si at 2.604, 2 Si at 2.624, 2 Si at 2.637, 2 Si at 2.647, 1 Si at 2.666, 1 Si at 2.676, 1 Mo at 3.140", "bader_charge_e": 0.21}, {"element": "Si", "height_ang": -3.57, "neighbours_ang": "2 Mo at 2.563, 1 Si at 2.605, 2 Si at 2.646, 2 Mo at 2.647, 1 Mo at 2.676, 2 Si at 2.677, 1 Si at 3.011", "bader_charge_e": -0.07}, {"element": "Si", "height_ang": -2.6, "neighbours_ang": "2 Si at 2.504, 1 Si at 2.605, 2 Mo at 2.618, 2 Mo at 2.624, 1 Mo at 2.647, 2 Si at 2.677", "bader_charge_e": -0.1}, {"element": "Mo", "height_ang": -1.68, "neighbours_ang": "2 Si at 2.563, 1 Si at 2.570, 2 Si at 2.597, 2 Si at 2.618, 1 Si at 2.627, 1 Si at 2.647, 1 Mo at 3.140", "bader_charge_e": 0.23}, {"element": "Si", "height_ang": -0.82, "neighbours_ang": "3 Si at 2.503, 1 Mo at 2.570, 2 Mo at 2.597, 1 Mo at 2.627, 1 Si at 3.011", "bader_charge_e": -0.17}], "cell_ang": [[3.266, 0.0, 0.0], [1.633, 4.309, 0.0], [-1.633, -0.024, 20.871]], "atoms_ang": ["Si 1.633 0.592 0.538", "Mo 1.633 3.073 1.515", "Si 3.266 1.246 2.509", "Si 3.266 3.666 3.475", "Mo 1.633 1.839 4.450", "Si 0.000 0.012 5.452", "Si 3.266 2.431 6.416", "Mo 1.633 0.604 7.336", "Si 1.633 3.086 8.198", "Si 1.633 1.197 9.837", "Mo 1.633 3.678 10.698", "Si 0.000 1.851 11.619", "Si 3.266 4.271 12.583", "Mo 1.633 2.444 13.585", "Si 0.000 0.617 14.559", "Si 0.000 3.036 15.525", "Mo 1.633 1.209 16.520", "Si 1.633 3.691 17.497", "Si 0.000 1.802 18.468", "Mo 3.266 4.283 19.453", "Si 1.633 2.456 20.438"]}}, "free_path": "It leapt 1.8 Å sideways between two points, past a ridge that wasn't calculated, so it gives no barrier.", "perfect_crystal_r2SCAN": {"space_group": "I4/mmm (139)", "unstrained_cell_to_which_the_indices_refer": {"a_ang": 3.202, "b_ang": 3.202, "c_ang": 7.818, "alpha": 90.0, "beta": 90.0, "gamma": 90.0}, "bulk_modulus_at_fixed_shape_and_sites_GPa": 222, "stress_xx_yy_zz_GPa_tension_positive": [8.6, 10.7, 0.0], "atoms": [{"element": "Si", "neighbours_ang": "1 Si at 2.607, 2 Mo at 2.614, 2 Mo at 2.641, 2 Si at 2.641, 1 Mo at 2.670, 2 Si at 2.679", "bader_charge_e": -0.1}, {"element": "Mo", "neighbours_ang": "4 Si at 2.614, 4 Si at 2.641, 2 Si at 2.670, 2 Mo at 3.187", "bader_charge_e": 0.2}]}, "run_times": ["r²SCAN relaxation of the perfect crystal, in the DFT code (3 atoms): 56 s on 8 vCPUs (AMD EPYC).", "a search of paths of slip on the learned potential PET-MAD (12 atoms): 37 s on 16 vCPUs (Intel Xeon).", "r²SCAN single points of the perfect crystal, in the DFT code (21 atoms): 506 s on 8 vCPUs (Intel Xeon).", "r²SCAN relaxations and single points along a slip, in the DFT code, 3 runs (21 atoms): 232 to 3,697 s each on 16 vCPUs (AMD EPYC, Intel Xeon).", "PBEsol search for the perfect crystal's volume, in the DFT code (3 atoms): 12 s on 8 vCPUs (AMD EPYC).", "PBEsol single points on r²SCAN's structures, in the DFT code (21 atoms): 159 s on 16 vCPUs (Intel Xeon).", "RPBE search for the perfect crystal's volume, in the DFT code (3 atoms): 15 s on 8 vCPUs (AMD EPYC).", "RPBE single points on r²SCAN's structures, in the DFT code (21 atoms): 266 s on 16 vCPUs (Intel Xeon).", "LDA search for the perfect crystal's volume, in the DFT code (3 atoms): 12 s on 8 vCPUs (AMD EPYC).", "LDA single points on r²SCAN's structures, in the DFT code (21 atoms): 86 s on 16 vCPUs (AMD EPYC)."]}